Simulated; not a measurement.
{"material": "Pa-3 CuS₂(100) on P-3m1 CaZn₂As₂(10-11)", "family": "metals on semiconductors and insulators", "design": {"substrate": "CaZn2As2", "film": "CuS2", "fit": 1}, "method": "One abrupt interface between two stoichiometric slabs in vacuum, at 0 K, with the film strained to the substrate. Indices are on the axes of each space group's standard setting. Each crystal was relaxed beforehand in r²SCAN+rVV10 in VASP. The learned potential PET-MAD ranked its faces and endings, and with D3 chose the arrangement, and but for magnetic metals and some other magnets set the film's thinning and inner displacements and each slab's far face, which DFT holds as they are. r²SCAN+rVV10 in our DFT code (PAW, 480 eV, dipole correction) relaxed up to 6 Å on each side of the interface, and the same atoms of each slab alone, for up to three pairs of endings. The values are those of the pair with the highest work of separation less the cost of its two cuts, which is the potential's less what the bare slabs gain in DFT. Band edges are those of the unstrained bulk crystals in HSE06, plus any spin–orbit shift from r²SCAN in VASP, lined up by the atoms' potentials in each slab's middle, and followed to the interface along any field there.", "check_against_measurements": {"summary": "The barriers were compared with published measurements on 249 pairs, whatever face was measured and with a pair's two barriers related by its measured gap, and were 0.45 eV off for electrons and 0.53 for holes (root mean square), with the largest misses on wide gaps. Their differences between two substrates under one metal beat predicting none, though for electrons only narrowly without the gaps of over 5 eV, but those between two metals on one substrate didn't: they were 0.44 eV off against 0.38, though 70% of those measured at 0.2 eV or more had the right sign. The works were compared with those of 62 pairs, mostly from liquid drops on ceramics or glass and then raised by 28% (the median by which the solid metals' calculated surface energies exceed their liquids' measured surface tensions), and were 0.76 J/m² too high on average, most of all on nitrides, SiC and diamond, and their differences were worse than predicting none (1.04 against 0.54 J/m²). The dipole is unchecked. Where two metals' barriers were calculated to differ by 0.65 eV or more, the measured difference was typically a third of that, so a ranking of metals is the calculation's, and may not hold in real contacts. The 25 electron barriers that were calculated at 0.6 eV or less, with 1.5 eV or more for holes, were 0.5 eV too low on average. About a fifth of the library was added after this comparison: most of its magnets, ordered alloys and semimetals, every crystal of over 24 atoms, and those with Pr, Nd or a noble gas. Eleven electron barriers with those metals, seven of them Cr's, were then 0.77 eV off, or 0.43 without Cr on BN, which was 2.2 eV too low. Three more were stopped unfinished.", "properties": {"electron barrier": {"bar": "missed, with an error in a change of substrate of 0.63 eV, against a bar of 0.40 and 1.31 for predicting no change", "least_change_taken_as_resolved": "0.65 eV"}, "hole barrier": {"bar": "missed, with an error in a change of substrate of 0.80 eV, against a bar of 0.40 and 1.71 for predicting no change", "least_change_taken_as_resolved": "0.8 eV"}}, "failed": {"a barrier's change between two metals on one substrate": "an error of 0.44 eV, against a bar of 0.40 and 0.38 for predicting no change", "work of separation": "an error in a change of 1.04 J/m², against a bar of 0.45 and 0.54 for predicting no change"}}, "known_limit": "Against measurements of liquid metals on crystals with a gap, this method's works of separation did worse than predicting no change. They are those of ideal, clean faces, and can be many times the measured ones, above all on diamond, SiC and nitrides.", "warnings": ["Nothing tests how far the two crystals would react in time, or whether this interface could be grown. Other faces, endings or oxygen contents can give very different values."], "caution": "Some of these results are doubtful; see the notes after them.", "substrate": {"formula": "CaZn2As2", "space_group": "P-3m1", "lattice_lengths_A": [4.134, 4.134, 6.963], "face": "(10-11)", "cells_in_the_ending": 1, "outer_planes_before_relaxing": "Zn, CaAs at 0.8 Å, As at 1.2 Å, Zn at 1.9 Å", "on_the_relaxed_bare_face": "each element's outermost atom lies at a depth of 0.0 Å for Zn, 0.1 Å for As and 0.4 Å for Ca", "hse06_gap_eV": 1.21, "r2scan_rvv10_gap_without_spin_orbit_coupling_eV": 0.89, "spin_orbit_coupling_included": true, "bare_ionisation_energy_eV": 4.0, "bare_electron_affinity_eV": 2.79}, "film": {"formula": "CuS2", "space_group": "Pa-3", "lattice_lengths_A": [5.761, 5.761, 5.761], "face": "(100)", "cells_in_the_ending": 1, "outer_planes_before_relaxing": "S₂, Cu₂ at 0.6 Å, S₂ at 1.2 Å, S₂ at 2.9 Å", "on_the_relaxed_bare_face": "each element's outermost atom lies at a depth of 0.0 Å for S and 0.8 Å for Cu", "note": "The lattice lengths are the unstrained crystal's, and the bare levels the strained film's.", "bare_work_function_eV": 5.25}, "fit": "3 cells of CuS₂(100) on 3 of CaZn₂As₂(10-11), with [011] along [2-1-1-3], in 97.1 Å² and 177 atoms; the film is strained by +2.5% and −4.9% in the plane and +2.1% along its normal", "values": {"electron_barrier_eV": 1.45, "hole_barrier_eV": -0.24, "work_of_separation_J_per_m2": 0.69, "shortest_distance_across_A": 2.39, "interface_dipole_eV": 1.01}, "standard_errors": {"electron_barrier_eV": 0.24, "hole_barrier_eV": 0.24, "interface_dipole_eV": 0.24}, "definitions": {"electron_barrier_eV": "The substrate's conduction edge less the Fermi level.", "hole_barrier_eV": "The Fermi level less the substrate's valence edge.", "work_of_separation_J_per_m2": "The energy to part the interface into two relaxed slabs, with the film still strained.", "shortest_distance_across_A": "The shortest distance between an atom of the substrate and one of the film.", "interface_dipole_eV": "How far joining raises the film's levels against the substrate's, from where a common vacuum level puts them.", "standard_errors": "Rough allowances for tied endings, a field in a slab, charge in r²SCAN's bands or a semimetal's gap on the k-mesh. They aren't statistical, and leave out the method's own error."}, "search": ["the learned potential PET-MAD, with D3's dispersion, relaxed 32 placings, and has a work of separation of 0.83 J/m² for this one", "CaZn₂As₂ ends, before relaxing and in one cell of its face, in Zn, CaAs at 0.8 Å, As at 1.2 Å, Zn at 1.9 Å", "CuS₂ ends, before relaxing and in one cell of its face, in S₂, Cu₂ at 0.6 Å, S₂ at 1.2 Å, S₂ at 2.9 Å"], "other_endings": [], "bonding": "shortest distance across 2.39 Å (S–Zn, the film's atom first); contacts within 1.17 times their covalent radii and 0.7 Å of both atoms' shortest: S–Zn 3.1 per nm² at 2.39–2.47 Å, S–Ca 4.1 per nm² at 2.93–3.09 Å", "structure": {"cell_A": [[2.067, 7.829, 0.0], [-12.401, 0.0, 0.0], [0.0, 0.0, 46.08]], "symbols": "Zn As Ca As Zn Zn As Ca As Zn Zn As Ca As Zn Zn As Ca As Zn Zn As Ca As Zn Zn As Ca As Zn Zn As Ca As Zn Zn As Ca As Zn Zn As Ca As Zn Zn As Ca As Zn Zn As Ca As Zn Zn As Ca As Zn Zn As Ca As Zn Zn As Ca As Zn Zn As Ca As Zn Zn As Ca As Zn Zn As Ca As Zn Zn As Ca As Zn Zn As Ca As Zn Zn As Ca As Zn Zn As Ca As Zn S S Cu Cu S S S S Cu Cu S S S S Cu Cu S S S S Cu Cu S S S S Cu Cu S S S S Cu Cu S S S S Cu Cu S S S S Cu Cu S S S S Cu Cu S S S S Cu Cu S S S S Cu Cu S S S S Cu Cu S S", "substrate_atoms": 105, "positions_from_the_learned_potential_A": [[-8.27, 2.44, 6.79], [-6.21, 3.7, 6.91], [-8.28, 5.82, 7.24], [-8.28, 0.1, 7.36], [-6.21, 1.23, 8.26], [-6.2, 4.06, 9.41], [-8.27, 5.31, 10.14], [-6.2, 7.47, 10.38], [-6.2, 1.79, 10.67], [-8.27, 3.03, 11.33], [-8.27, 5.73, 12.62], [-6.2, 6.96, 13.33], [-6.2, 1.28, 13.57], [-8.27, 3.43, 13.81], [-6.2, 4.66, 14.51], [-6.2, 7.37, 15.81], [-6.2, 0.77, 16.52], [-8.27, 2.92, 16.75], [-6.2, 5.07, 16.99], [-8.27, 6.3, 17.7], [-6.2, 1.18, 18.99], [-8.27, 2.41, 19.7], [-6.2, 4.56, 19.94], [-8.27, 6.7, 20.17], [-8.27, 0.11, 20.88], [-8.27, 2.81, 22.17], [-6.2, 4.08, 22.8], [-8.26, 6.21, 23.1], [-8.25, 0.53, 23.36], [-6.18, 1.79, 24.06], [-6.22, 4.55, 25.28], [-8.33, 5.74, 25.93], [-6.24, 7.76, 26.66], [-6.16, 2.24, 26.47], [-8.25, 3.5, 27.03], [-4.14, 2.44, 6.79], [-2.07, 3.7, 6.91], [-4.14, 5.82, 7.24], [-4.14, 0.1, 7.36], [-2.07, 1.23, 8.26], [-2.07, 4.06, 9.41], [-4.14, 5.31, 10.14], [-2.07, 7.47, 10.38], [-2.07, 1.79, 10.67], [-4.13, 3.03, 11.33], [-4.13, 5.73, 12.62], [-2.07, 6.96, 13.33], [-2.07, 1.28, 13.57], [-4.13, 3.43, 13.81], [-2.07, 4.66, 14.51], [-2.07, 7.37, 15.81], [-2.07, 0.77, 16.52], [-4.13, 2.92, 16.75], [-2.07, 5.07, 16.99], [-4.13, 6.3, 17.7], [-2.07, 1.18, 18.99], [-4.13, 2.41, 19.7], [-2.07, 4.56, 19.94], [-4.13, 6.7, 20.17], [-4.13, 0.11, 20.88], [-4.13, 2.81, 22.17], [-2.07, 4.07, 22.81], [-4.14, 6.21, 23.16], [-4.13, 0.52, 23.35], [-2.05, 1.76, 24.02], [-2.08, 4.52, 25.28], [-4.15, 5.74, 26.09], [-4.14, 0.01, 26.48], [-2.03, 2.11, 26.44], [-4.04, 3.47, 26.99], [-0.0, 2.44, 6.79], [-10.34, 3.7, 6.91], [-0.01, 5.82, 7.24], [-0.01, 0.1, 7.36], [-10.34, 1.23, 8.26], [-10.33, 4.06, 9.41], [-0.0, 5.31, 10.14], [-10.34, 7.47, 10.38], [-10.34, 1.79, 10.67], [0.0, 3.03, 11.33], [-0.0, 5.73, 12.62], [-10.33, 6.96, 13.33], [-10.33, 1.28, 13.57], [-0.0, 3.43, 13.81], [-10.33, 4.66, 14.51], [-10.33, 7.37, 15.81], [-10.33, 0.77, 16.52], [0.0, 2.92, 16.75], [-10.33, 5.07, 16.99], [0.0, 6.3, 17.7], [-10.33, 1.18, 18.99], [0.0, 2.41, 19.7], [-10.33, 4.56, 19.94], [-0.0, 6.7, 20.17], [0.0, 0.11, 20.88], [-0.0, 2.81, 22.17], [-10.34, 4.06, 22.8], [0.01, 6.2, 23.16], [0.02, 0.52, 23.35], [-10.3, 1.76, 24.09], [-10.36, 4.48, 25.28], [-0.03, 5.7, 26.07], [2.05, 7.78, 26.51], [-10.28, 2.14, 26.53], [0.02, 3.38, 26.94], [-5.87, 3.55, 39.29], [-9.11, 3.81, 39.27], [-2.65, 7.8, 38.46], [-8.65, 1.56, 38.46], [-6.4, 1.93, 38.18], [-3.17, 1.66, 38.17], [-4.6, 4.24, 36.27], [-7.83, 4.5, 36.26], [-5.2, 6.62, 35.74], [-6.21, 2.67, 35.75], [-7.83, 1.14, 35.12], [-4.6, 0.88, 35.12], [-6.0, 3.47, 33.38], [-9.19, 3.75, 33.31], [-4.84, 0.04, 32.76], [-8.66, 1.38, 32.73], [-6.47, 1.87, 32.23], [-3.24, 1.63, 32.24], [-4.65, 4.21, 30.44], [-7.88, 4.18, 29.33], [-5.17, 6.5, 30.09], [-6.15, 2.49, 29.99], [-7.71, 0.91, 29.36], [-4.52, 0.83, 29.23], [-1.05, 6.16, 39.29], [-4.29, 6.42, 39.27], [0.11, 2.59, 38.46], [-3.82, 4.17, 38.46], [-1.58, 4.54, 38.18], [-10.75, 4.26, 38.17], [0.22, 6.85, 36.27], [-3.01, 7.11, 36.26], [-2.44, 1.4, 35.74], [-1.39, 5.28, 35.75], [-3.01, 3.75, 35.12], [0.22, 3.49, 35.12], [-1.15, 6.09, 33.38], [-4.39, 6.34, 33.42], [0.0, 2.67, 32.7], [-3.82, 3.98, 32.78], [-1.62, 4.48, 32.23], [-10.76, 4.26, 32.14], [0.26, 6.98, 30.26], [-2.94, 7.01, 30.38], [-2.46, 1.49, 29.99], [-1.37, 5.29, 30.02], [-3.05, 3.72, 29.25], [0.2, 3.71, 29.3], [-10.69, 0.94, 39.29], [-1.53, 1.2, 39.27], [-7.47, 5.19, 38.46], [1.0, 6.78, 38.46], [-9.15, 7.15, 38.18], [-5.93, 6.87, 38.17], [-9.43, 1.63, 36.27], [-0.25, 1.89, 36.26], [-10.02, 4.01, 35.74], [-11.04, 0.06, 35.75], [-10.59, 6.36, 35.12], [-7.36, 6.1, 35.12], [-10.81, 0.87, 33.38], [-1.63, 1.14, 33.37], [-7.59, 5.32, 32.96], [0.99, 6.64, 32.71], [-9.2, 7.07, 32.25], [-6.0, 6.79, 32.26], [-9.39, 1.48, 30.37], [-0.25, 1.97, 30.3], [-10.07, 4.31, 29.93], [-8.71, 7.58, 30.06], [-10.47, 6.51, 29.15], [-7.17, 6.13, 29.09]], "relaxed_positions_A": [[-8.27, 2.44, 6.79], [-6.21, 3.7, 6.91], [-8.28, 5.82, 7.24], [-8.28, 0.1, 7.36], [-6.21, 1.23, 8.26], [-6.2, 4.06, 9.41], [-8.27, 5.31, 10.14], [-6.2, 7.47, 10.38], [-6.2, 1.79, 10.67], [-8.27, 3.03, 11.33], [-8.27, 5.73, 12.62], [-6.2, 6.96, 13.33], [-6.2, 1.28, 13.57], [-8.27, 3.43, 13.81], [-6.2, 4.66, 14.51], [-6.2, 7.37, 15.81], [-6.2, 0.77, 16.52], [-8.27, 2.92, 16.75], [-6.2, 5.07, 16.99], [-8.27, 6.3, 17.7], [-6.2, 1.18, 18.99], [-8.27, 2.41, 19.7], [-6.2, 4.56, 19.94], [-8.27, 6.7, 20.17], [-8.27, 0.11, 20.88], [-8.27, 2.81, 22.17], [-6.2, 4.07, 22.81], [-8.27, 6.21, 23.09], [-8.25, 0.54, 23.37], [-6.19, 1.78, 24.07], [-6.21, 4.54, 25.28], [-8.33, 5.72, 25.93], [-6.24, 7.77, 26.64], [-6.18, 2.24, 26.48], [-8.27, 3.5, 27.04], [-4.14, 2.44, 6.79], [-2.07, 3.7, 6.91], [-4.14, 5.82, 7.24], [-4.14, 0.1, 7.36], [-2.07, 1.23, 8.26], [-2.07, 4.06, 9.41], [-4.14, 5.31, 10.14], [-2.07, 7.47, 10.38], [-2.07, 1.79, 10.67], [-4.13, 3.03, 11.33], [-4.13, 5.73, 12.62], [-2.07, 6.96, 13.33], [-2.07, 1.28, 13.57], [-4.13, 3.43, 13.81], [-2.07, 4.66, 14.51], [-2.07, 7.37, 15.81], [-2.07, 0.77, 16.52], [-4.13, 2.92, 16.75], [-2.07, 5.07, 16.99], [-4.13, 6.3, 17.7], [-2.07, 1.18, 18.99], [-4.13, 2.41, 19.7], [-2.07, 4.56, 19.94], [-4.13, 6.7, 20.17], [-4.13, 0.11, 20.88], [-4.13, 2.81, 22.17], [-2.08, 4.06, 22.83], [-4.14, 6.21, 23.16], [-4.13, 0.52, 23.34], [-2.06, 1.75, 24.04], [-2.09, 4.51, 25.3], [-4.15, 5.73, 26.09], [-4.16, 0.02, 26.45], [-2.05, 2.11, 26.47], [-4.08, 3.46, 27.04], [-0.0, 2.44, 6.79], [-10.34, 3.7, 6.91], [-0.01, 5.82, 7.24], [-0.01, 0.1, 7.36], [-10.34, 1.23, 8.26], [-10.33, 4.06, 9.41], [-0.0, 5.31, 10.14], [-10.34, 7.47, 10.38], [-10.34, 1.79, 10.67], [0.0, 3.03, 11.33], [0.0, 5.73, 12.62], [-10.33, 6.96, 13.33], [-10.33, 1.28, 13.57], [0.0, 3.43, 13.81], [-10.33, 4.66, 14.51], [-10.33, 7.37, 15.81], [-10.33, 0.77, 16.52], [0.0, 2.92, 16.75], [-10.33, 5.07, 16.99], [0.0, 6.3, 17.7], [-10.33, 1.18, 18.99], [0.0, 2.41, 19.7], [-10.33, 4.56, 19.94], [0.0, 6.7, 20.17], [0.0, 0.11, 20.88], [0.0, 2.81, 22.17], [-10.35, 4.04, 22.82], [0.0, 6.2, 23.15], [0.01, 0.52, 23.35], [-10.32, 1.74, 24.12], [-10.38, 4.48, 25.29], [-0.04, 5.69, 26.08], [2.05, 7.78, 26.47], [-10.3, 2.14, 26.55], [-0.0, 3.38, 26.98], [-5.87, 3.54, 39.32], [-9.11, 3.79, 39.31], [-2.64, 7.79, 38.5], [-8.64, 1.55, 38.5], [-6.39, 1.91, 38.21], [-3.17, 1.64, 38.2], [-4.6, 4.23, 36.3], [-7.83, 4.48, 36.3], [-5.19, 6.61, 35.78], [-6.21, 2.66, 35.78], [-7.83, 1.13, 35.15], [-4.59, 0.87, 35.15], [-5.99, 3.47, 33.4], [-9.17, 3.76, 33.33], [-4.84, 0.04, 32.82], [-8.65, 1.39, 32.76], [-6.46, 1.87, 32.25], [-3.23, 1.61, 32.26], [-4.64, 4.2, 30.49], [-7.85, 4.19, 29.33], [-5.15, 6.48, 30.1], [-6.19, 2.56, 30.0], [-7.71, 0.93, 29.39], [-4.54, 0.82, 29.24], [-1.04, 6.15, 39.32], [-4.28, 6.4, 39.31], [0.11, 2.57, 38.5], [-3.82, 4.16, 38.5], [-1.57, 4.52, 38.21], [-10.74, 4.25, 38.2], [0.22, 6.84, 36.3], [-3.0, 7.09, 36.3], [-2.44, 1.39, 35.78], [-1.39, 5.27, 35.78], [-3.01, 3.74, 35.15], [0.23, 3.48, 35.15], [-1.14, 6.08, 33.4], [-4.39, 6.34, 33.45], [0.02, 2.68, 32.74], [-3.79, 3.96, 32.81], [-1.6, 4.47, 32.25], [-10.75, 4.28, 32.17], [0.25, 6.98, 30.17], [-2.93, 7.02, 30.41], [-2.45, 1.46, 29.97], [-1.37, 5.3, 30.0], [-3.06, 3.72, 29.27], [0.2, 3.7, 29.34], [-10.69, 0.93, 39.32], [-1.53, 1.18, 39.31], [-7.46, 5.18, 38.5], [1.0, 6.77, 38.5], [-9.15, 7.13, 38.21], [-5.92, 6.86, 38.2], [-9.42, 1.62, 36.3], [-0.25, 1.87, 36.3], [-10.01, 4.0, 35.78], [-11.03, 0.05, 35.78], [-10.58, 6.35, 35.15], [-7.35, 6.09, 35.15], [-10.81, 0.88, 33.41], [-1.62, 1.12, 33.39], [-7.59, 5.35, 32.98], [1.02, 6.62, 32.84], [-9.2, 7.08, 32.26], [-5.98, 6.79, 32.29], [-9.4, 1.5, 30.38], [-0.25, 1.97, 30.34], [-10.04, 4.26, 29.95], [-8.75, 7.61, 30.08], [-10.44, 6.47, 29.14], [-7.17, 6.15, 29.11]], "largest_force_eV_per_A": 0.016}, "notes_on_the_results": {"warnings": ["The Fermi level has reached r²SCAN's own valence band, whose carriers hold it back, so the barriers are less sure. The edges are read just behind the relaxed atoms.", "A negative barrier's size isn't reliable, since the edges were corrected after the charge had settled, and the k-mesh misses the band's extremum. It means that there is little or no barrier, and that the other is about the gap.", "The joined cell has rearranged, moving an atom of S in CuS₂ by 1.2 Å, and another search could end elsewhere."]}, "run_times": ["structure search with the learned potential PET-MAD and D3 (177 atoms): 413 s on 16 vCPUs (AMD EPYC).", "r²SCAN+rVV10 potentials and edges of a bulk crystal in our DFT code (5 atoms): 8 s on 16 vCPUs (Intel Xeon).", "HSE06 band edges of a bulk crystal in our DFT code (5 atoms): 12 s on 16 vCPUs (Intel Xeon).", "r²SCAN+rVV10 relaxation of a slab in our DFT code, 3 runs (72 to 177 atoms): 104 to 864 s each on 16 vCPUs (AMD EPYC, Intel Xeon).", "r²SCAN+rVV10 single point of a slab in our DFT code (177 atoms): 325 s on 60 vCPUs (AMD EPYC).", "r²SCAN+rVV10 single point of a slab in our DFT code, 2 runs (72 to 105 atoms): 67 to 277 s each on 16 vCPUs (AMD EPYC, Intel Xeon)."]}